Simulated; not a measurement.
{"property": "how strain changes a point defect's energies", "host": "α-quartz", "formula": "SiO2", "defect": "N on a site of O paired with Zr on a site of Si", "symbol": "N_O–Zr_Si", "method": "Plane-wave PAW DFT, in a supercell of 144 sites with one k-point away from Γ, Gaussian smearing of 0.01 eV and no symmetry, at 0 K and without vibrations, dispersion or spin–orbit coupling. Each charge starts from its own lowest site, structure and spin, which a search of many sites, rebonded shapes and random moves had found in r²SCAN and HSE06, without strain and with an older build. HSE06 relaxed the atoms to 0.005 eV/Å without strain, and to 0.01 at each strain of the series. DD-r²SCAN and r²SCAN each moved the atoms again, without strain. Each method has its own lattice and elastic constants, and its cutoff's middle is 510 eV in HSE06, 570 eV in DD-r²SCAN and 570 eV in r²SCAN. DD-r²SCAN is a dielectric-dependent global hybrid on r²SCAN, whose 41.7% of exact exchange is the inverse of r²SCAN's optical permittivity. G₀W₀ gives only the slope of the host's gap, on r²SCAN's orbitals and lattice and among 4×4×2 k-points, and warned that its gap or screening isn't converged. Each relaxed cell was searched for lower electronic states, with an open shell's net spin held. A strained one starts from the unstrained structure and magnetic order, so another form may come lower under strain. Dipoles come from the stress less the perfect supercell's, averaged over the defect's own symmetry. Charged formation energies have Kumagai and Oba's correction, with r²SCAN's static permittivity and its slope in the strain. Their dipoles take the band edge's own slope, in place of the program's estimated offset.", "known_error": "Against measurements, and as a share of their mean size, HSE06 missed the volumes of 12 dopants in Si, Ge, GaAs and diamond by 20% on average, the pressure shifts of 16 levels in Si, Ge, GaAs and InP by 19%, and the traceless dipoles of 6 defects in Si and diamond by 26%, with every clear sign right. Most of those levels' shifts are largely the band's own. No other host was checked, and so no oxide or nitride.", "definitions": "Strain and stress are positive in tension. The conventional cell's a lies along x and its b in the plane of x and y, and tensors are listed as xx, yy, zz, yz, xz and xy. The elastic dipole is minus the formation energy's slope in the strain, with the atoms' chemical potentials fixed. The relaxation volume is that energy's slope in the pressure, where 1 Å³ is 6.24 meV/GPa. It's the crystal's change of volume at a fixed number of sites. An atom's listed neighbours are only its nearest, and may leave out bonds that are over about a tenth longer. A charged defect's values depend on where its electrons go, and have the Fermi level tied to the valence band's top unless they name the conduction band. Where a strain splits either edge, dipoles and slopes take its mean, while the series takes the highest valence state and the lowest conduction one. Under biaxial strain the crystal is a film on the named plane with a free face, and under uniaxial stress a bar along the named direction with free sides, both by linear elasticity. Slopes are for the printed orientation under each equivalent plane or direction. The series takes at each sign the one that lowers the energy most, as if the defect could turn. Each charge is oriented and turned by itself, so the difference of two charges' printed slopes needn't be a level's. The values hold only for the printed form and its copies under the host's symmetry. Any form on an unlike site or along an unlike bond wasn't strained, though it can lie close in energy and have slopes of the other sign.", "notes": ["In this host relaxation volumes, and the slopes that follow from them, can depend on the supercell's size. In r²SCAN a larger supercell changed 5 of 14 tested states' relaxation volumes in this host by 12 to 26%.", "A charged state's volume from the pressure series' energies is rough in this host. A level that involves a strongly relaxed state can depend on the cell. ", "At the charge 0: In the search this pair lay above its separated parts at every Fermi level, so it isn't bound, and would last only while they can't move.", "By the search it can also take the charge -1, at which it wasn't strained.", "All the methods share a supercell and k-point that needn't have the host's symmetry. Where an unpaired electron has nearly equal orbitals to choose from, that can pick one or turn the dipole.", "In HSE06 even the far atoms around the charge +2 moved by a mean 0.13 Å, so its dipole probably depends on the supercell.", "In HSE06 even the far atoms around the charge +1 moved by a mean 0.14 Å, so its dipole probably depends on the supercell.", "In HSE06 the relaxation volume of the charge +2 is -5.3 Å³ by the energies at the two pressures, against -3.8 by the stress, so it's unsure or changes quickly with the volume.", "In HSE06 the relaxation volume of the charge +1 is 5.9 Å³ by the energies at the two pressures, against 7.2 by the stress, so it's unsure or changes quickly with the volume."], "host_crystal": {"space_group": "P3_221", "a_b_c_Å": {"HSE06": [4.982, 4.982, 5.467], "DD-r²SCAN": [4.904, 4.904, 5.392], "r²SCAN": [4.919, 4.919, 5.416]}, "volume_per_atom_Å3": {"HSE06": 13.06, "DD-r²SCAN": 12.48, "r²SCAN": 12.61}, "bulk_modulus_GPa": {"HSE06": 32, "DD-r²SCAN": 36, "r²SCAN": 38}, "elastic_constants_in_HSE06_GPa": {"C11": 87, "C12": -3, "C13": 7, "C14": 20, "C24": -20, "C33": 94, "C44": 55, "C56": 20, "C66": 45}, "band_gap_eV": {"HSE06": 7.7, "DD-r²SCAN": 10.63, "r²SCAN": 6.61}, "gap_under_pressure_meV_per_GPa": {"HSE06": 105.0, "DD-r²SCAN": 129.0, "r²SCAN": 93.1, "G₀W₀": 77.2}, "dipole_to_add_per_unit_charge_for_the_conduction_band_in_HSE06_eV": [3.5, 3.5, 3.0, 0.0, 0.0, 0.0]}, "states": [{"charge": 2, "net_spin_μB": 1, "structure_in_HSE06": {"point_group_within_0.04_Å": "1", "in_words": "One N has 1 O at 1.31 Å and 1 Si at 1.80 Å, and lies 0.66 Å from a site of O, which in the perfect crystal has 2 neighbours at a mean 1.61 Å. One Zr lies between the sites, with 2 O at 1.87 to 1.91 Å, 1 N at 2.18 Å, 2 O at 2.27 to 2.36 Å and 1 O at 2.62 Å. One O lies between the sites, with 1 Si at 1.63 Å and 1 Zr at 1.91 Å. A site of O, which in the perfect crystal has 2 neighbours at a mean 1.61 Å, is empty, with 1 Si at 1.83 Å from its middle. A site of Si, which in the perfect crystal has 4 neighbours at a mean 1.61 Å, is empty, with 1 N at 1.52 Å and 1 O at 1.96 Å from its middle. A site of O, which in the perfect crystal has 2 neighbours at a mean 1.61 Å, is empty, with 1 Si at 1.78 Å from its middle. In all, the count of empty sites is 3, and that of guests and atoms off their own sites 4. The host's other largest moves are O by 0.61 Å, O by 0.52 Å, O by 0.47 Å and O by 0.46 Å. The largest moments, in μB, are 0.53 on N and 0.29 on O.", "nearest_atoms_Å": ["N -0.80 1.18 0.05", "Zr 1.29 0.98 -0.54", "O 0.81 -0.73 -1.24", "O -1.11 0.26 0.93", "Si 1.48 -2.15 -1.70", "Si -2.50 0.16 2.00", "Si -1.58 2.12 -1.28", "O 1.96 0.41 1.11", "O 2.93 0.86 -2.10", "O 2.77 2.82 -0.64", "O -3.62 0.72 1.04", "O 2.52 -1.66 -2.87", "O -0.14 2.63 -2.00", "O -0.98 4.21 -4.09"]}, "Bader_charges_and_volumes_in_HSE06": "N -0.72 e and 13.3 Å³; Zr +2.67 e and 11.5 Å³; O -1.43 e and 16.8 Å³; the perfect host's O -1.68 e and 18.2 Å³; the perfect host's Si +3.35 e and 2.7 Å³", "elastic_dipole_eV": {"HSE06": [13.8, -10.3, -7.0, 11.7, 5.0, -4.9], "DD-r²SCAN": [15.2, -10.1, -6.1, 11.6, 4.3, -4.7], "r²SCAN": [15.1, -8.2, -4.3, 10.5, 3.8, -4.4]}, "relaxation_volume_Å3": {"HSE06": -3.8, "DD-r²SCAN": 0.5, "r²SCAN": 5.5}, "relaxation_volume_with_the_Fermi_level_at_the_conduction_band_Å3": {"HSE06": 29.8, "DD-r²SCAN": 41.8, "r²SCAN": 35.4}, "slopes_of_the_formation_energy": {"meV_per_%_of_biaxial_strain": {"(0 0 1)": {"HSE06": -45, "DD-r²SCAN": -61, "r²SCAN": -79}}, "meV_per_%_of_strain_under_uniaxial_stress": {"[1 0 0]": {"HSE06": -103, "DD-r²SCAN": -123, "r²SCAN": -132}, "[1 1 0]": {"HSE06": 79, "DD-r²SCAN": 85, "r²SCAN": 72}, "[0 1 0]": {"HSE06": -41, "DD-r²SCAN": -40, "r²SCAN": -40}}}}, {"charge": 1, "net_spin_μB": 0, "structure_in_HSE06": {"point_group_within_0.1_Å": "1", "in_words": "One N has 1 O at 1.44 Å, 1 Si at 1.72 Å and 1 Zr at 2.04 Å, and lies 0.65 Å from a site of O, which in the perfect crystal has 2 neighbours at a mean 1.61 Å. One Zr lies between the sites, with 2 O at 1.90 to 1.92 Å, 1 N at 2.04 Å, 2 O at 2.37 to 2.44 Å and 1 O at 2.64 Å. One O lies between the sites, with 1 Si at 1.61 Å and 1 Zr at 1.92 Å. A site of O, which in the perfect crystal has 2 neighbours at a mean 1.61 Å, is empty, with 1 Si at 1.83 Å from its middle. A site of Si, which in the perfect crystal has 4 neighbours at a mean 1.61 Å, is empty, with 1 N at 1.62 Å and 1 O at 1.92 Å from its middle. A site of O, which in the perfect crystal has 2 neighbours at a mean 1.61 Å, is empty, with 1 Si at 1.64 Å from its middle. In all, the count of empty sites is 3, and that of guests and atoms off their own sites 4. The host's other largest moves are O by 0.56 Å, O by 0.52 Å, O by 0.50 Å and O by 0.46 Å.", "nearest_atoms_Å": ["N -0.77 1.32 0.09", "O 0.79 -0.75 -1.22", "Zr 1.18 0.96 -0.44", "O -1.20 0.10 0.72", "Si 1.51 -2.12 -1.67", "Si -2.34 0.17 1.94", "Si -1.49 2.12 -1.25", "O 1.95 0.37 1.19", "O 2.90 0.90 -2.06", "O 2.74 2.83 -0.55", "O -3.64 0.76 1.22", "O 2.55 -1.63 -2.83", "O -0.07 2.66 -2.03", "O -0.92 4.23 -4.09"]}, "Bader_charges_and_volumes_in_HSE06": "N -1.17 e and 14.6 Å³; Zr +2.63 e and 11.7 Å³; O -1.46 e and 16.9 Å³", "elastic_dipole_eV": {"HSE06": [14.6, -6.0, -5.7, 10.7, 6.2, -4.4], "DD-r²SCAN": [15.2, -4.9, -4.7, 11.0, 6.1, -4.5], "r²SCAN": [14.2, -3.5, -3.4, 9.9, 5.9, -4.3]}, "relaxation_volume_Å3": {"HSE06": 7.2, "DD-r²SCAN": 10.4, "r²SCAN": 12.5}, "relaxation_volume_with_the_Fermi_level_at_the_conduction_band_Å3": {"HSE06": 24.1, "DD-r²SCAN": 31.0, "r²SCAN": 27.4}, "slopes_of_the_formation_energy": {"meV_per_%_of_biaxial_strain": {"(0 0 1)": {"HSE06": -95, "DD-r²SCAN": -110, "r²SCAN": -115}}, "meV_per_%_of_strain_under_uniaxial_stress": {"[1 0 0]": {"HSE06": -113, "DD-r²SCAN": -117, "r²SCAN": -117}, "[1 1 0]": {"HSE06": 48, "DD-r²SCAN": 55, "r²SCAN": 48}, "[0 1 0]": {"HSE06": -71, "DD-r²SCAN": -79, "r²SCAN": -76}}}}, {"charge": 0, "net_spin_μB": 1, "structure_in_HSE06": {"point_group_within_0.04_Å": "1", "in_words": "One N has 1 Si at 1.69 Å and 1 Zr at 2.03 Å, and lies 0.53 Å from a site of O, which in the perfect crystal has 2 neighbours at a mean 1.61 Å. One Zr has 3 O at 1.93 Å and 1 N at 2.03 Å, and lies 0.20 Å from a site of Si, which in the perfect crystal has 4 neighbours at a mean 1.61 Å. The host's other largest moves are O by 0.50 Å, O by 0.41 Å, O by 0.35 Å and O by 0.34 Å. The largest moments, in μB, are 0.76 on N.", "nearest_atoms_Å": ["N -0.33 0.90 -0.38", "Zr 0.28 -0.86 0.44", "Si -1.48 1.28 -1.56", "O -0.97 -1.42 1.79", "O 2.05 -0.56 1.15", "O 0.33 -2.21 -0.94", "O -0.63 1.86 -2.80", "O 3.01 -0.20 3.55", "O 4.36 -1.56 1.68"]}, "Bader_charges_and_volumes_in_HSE06": "N -1.42 e and 20.1 Å³; Zr +2.64 e and 12.5 Å³", "elastic_dipole_eV": {"HSE06": [8.3, 2.5, 5.4, 0.2, 0.9, -5.1], "DD-r²SCAN": [8.8, 3.0, 6.0, 0.2, 1.0, -5.4], "r²SCAN": [8.6, 3.0, 6.2, 0.2, 1.0, -4.9]}, "relaxation_volume_Å3": {"HSE06": 27.0, "DD-r²SCAN": 26.4, "r²SCAN": 24.8}, "slopes_of_the_formation_energy": {"meV_per_%_of_biaxial_strain": {"(0 0 1)": {"HSE06": -99, "DD-r²SCAN": -108, "r²SCAN": -101}}, "meV_per_%_of_strain_under_uniaxial_stress": {"[1 0 0]": {"HSE06": -77, "DD-r²SCAN": -79, "r²SCAN": -74}, "[1 1 0]": {"HSE06": 16, "DD-r²SCAN": 27, "r²SCAN": 26}, "[0 1 0]": {"HSE06": -82, "DD-r²SCAN": -87, "r²SCAN": -79}}}}], "levels": [{"transition": "(+2/+1)", "above_the_valence_band_eV": {"HSE06": 1.5, "DD-r²SCAN": 3.25, "r²SCAN": 0.73}, "growth_of_its_distance_from_the_valence_band_meV_per_GPa": {"HSE06": 69, "DD-r²SCAN": 62, "r²SCAN": 43}, "growth_of_its_distance_from_the_conduction_band_meV_per_GPa": {"HSE06": 36, "DD-r²SCAN": 67, "r²SCAN": 50}}, {"transition": "(+1/0)", "above_the_valence_band_eV": {"HSE06": 1.71, "DD-r²SCAN": 3.24, "r²SCAN": 0.83}, "growth_of_its_distance_from_the_valence_band_meV_per_GPa": {"HSE06": 123, "DD-r²SCAN": 100, "r²SCAN": 77}, "growth_of_its_distance_from_the_conduction_band_meV_per_GPa": {"HSE06": -18, "DD-r²SCAN": 29, "r²SCAN": 16}}], "agreement_of_the_methods": "Each of the defect's volumes and slopes has 3 methods. Of the 21 that aren't close to zero, they differ on the sign of 2 (the volume of the charge +2 and the shift of (+1/0) from the conduction band), and their range is a median 22% of the largest size. They agree on the order of the charges' volumes.", "series_in_HSE06": {"hydrostatic_pressure": {"volume_change_%": [-1.5, 0.0, 1.5], "pressure_GPa": [0.52, 0.0, -0.45], "band_gap_eV": [7.754, 7.702, 7.649], "charge_+2": {"change_in_formation_energy_meV": [-7, 0, 25], "the_same_at_the_conduction_band_meV": [97, 0, -82], "mean_distance_from_N_to_its_1_nearest_O_Å": [1.312, 1.313, 1.314], "mean_distance_from_Zr_to_its_2_nearest_O_Å": [1.892, 1.891, 1.889]}, "charge_+1": {"change_in_formation_energy_meV": [25, 0, -10], "the_same_at_the_conduction_band_meV": [77, 0, -64], "mean_distance_from_N_to_its_1_nearest_O_Å": [1.439, 1.439, 1.439], "mean_distance_from_Zr_to_its_2_nearest_O_Å": [1.91, 1.911, 1.911]}, "charge_0": {"change_in_formation_energy_meV": [82, 0, -78], "mean_distance_from_N_to_its_1_nearest_Si_Å": [1.694, 1.694, 1.695], "mean_distance_from_Zr_to_its_3_nearest_O_Å": [1.928, 1.928, 1.928]}, "(+2/+1)_above_the_valence_band_eV": [1.529, 1.497, 1.462], "(+1/0)_above_the_valence_band_eV": [1.765, 1.708, 1.64]}, "biaxial_strain_on_(0 0 1)": {"strain_%": [-2.0, -1.0, 0.0, 1.0, 2.0], "stress_GPa": [-1.82, -0.88, 0.0, 0.78, 1.53], "volume_change_per_unit_strain": 1.85, "band_gap_eV": [7.834, 7.768, 7.702, 7.633, 7.55], "rise_of_the_valence_top_beyond_its_mean_slope_meV": [-1, -1, 0, 4, 21], "charge_+2": {"change_in_formation_energy_meV": [106, 49, 0, -31, -5], "the_same_at_the_conduction_band_meV": [370, 181, 0, -170, -310], "mean_distance_from_N_to_its_1_nearest_O_Å": [1.311, 1.312, 1.313, 1.314, 1.316], "mean_distance_from_Zr_to_its_2_nearest_O_Å": [1.893, 1.892, 1.891, 1.889, 1.886]}, "charge_+1": {"change_in_formation_energy_meV": [196, 97, 0, -83, -114], "the_same_at_the_conduction_band_meV": [328, 163, 0, -152, -267], "mean_distance_from_N_to_its_1_nearest_O_Å": [1.439, 1.439, 1.439, 1.439, 1.439], "mean_distance_from_Zr_to_its_2_nearest_O_Å": [1.91, 1.911, 1.911, 1.911, 1.91]}, "charge_0": {"change_in_formation_energy_meV": [200, 100, 0, -97, -190], "mean_distance_from_N_to_its_1_nearest_Si_Å": [1.693, 1.694, 1.694, 1.695, 1.695], "mean_distance_from_Zr_to_its_3_nearest_O_Å": [1.928, 1.928, 1.928, 1.928, 1.928]}, "(+2/+1)_above_the_valence_band_eV": [1.588, 1.545, 1.497, 1.445, 1.388], "(+1/0)_above_the_valence_band_eV": [1.711, 1.71, 1.708, 1.693, 1.632]}, "uniaxial_stress_along_[1 0 0]_unless_another_is_named": {"strain_%": [-1.0, 0.0, 1.0], "stress_GPa": [-0.8, 0.0, 0.8], "volume_change_per_unit_strain": 0.89, "band_gap_eV": [7.733, 7.702, 7.657], "rise_of_the_valence_top_beyond_its_mean_slope_meV": [0, 0, 13], "charge_+2": {"direction": ["[1 1 0]", null, "[1 0 0]"], "change_in_formation_energy_meV": [-74, 0, -76], "the_same_at_the_conduction_band_meV": [-12, 0, -167], "mean_distance_from_N_to_its_1_nearest_O_Å": [1.312, 1.313, 1.314], "mean_distance_from_Zr_to_its_2_nearest_O_Å": [1.891, 1.891, 1.89]}, "charge_+1": {"direction": ["[1 1 0]", null, "[1 0 0]"], "change_in_formation_energy_meV": [-43, 0, -100], "the_same_at_the_conduction_band_meV": [-13, 0, -145], "mean_distance_from_N_to_its_1_nearest_O_Å": [1.438, 1.439, 1.438], "mean_distance_from_Zr_to_its_2_nearest_O_Å": [1.911, 1.911, 1.911]}, "charge_0": {"direction": ["[1 1 0]", null, "[0 1 0]"], "change_in_formation_energy_meV": [-17, 0, -83], "mean_distance_from_N_to_its_1_nearest_Si_Å": [1.695, 1.694, 1.695], "mean_distance_from_Zr_to_its_3_nearest_O_Å": [1.928, 1.928, 1.928]}, "(+2/+1)_above_the_valence_band_eV": [1.528, 1.497, 1.474], "(+1/0)_above_the_valence_band_eV": [1.734, 1.708, 1.724]}}, "run_times": ["HSE06 relaxation and search for lower states of the perfect supercell, in the DFT code (144 atoms): 24 s on one H200.", "HSE06 relaxation and search for lower states, in the DFT code, 3 runs (144 atoms): 31 to 47 s each on one H100.", "HSE06 relaxations and searches for lower states under strain of the perfect supercell, in the DFT code, 2 runs (144 atoms): 36 to 37 s each on one H100.", "HSE06 relaxations and searches for lower states under strain of the perfect supercell, in the DFT code, 3 runs (144 atoms): 38 to 68 s each on one H200.", "HSE06 relaxations and searches for lower states under strain, in the DFT code, 3 runs (144 atoms): 149 to 190 s each on one H100.", "DD-r²SCAN relaxation and search for lower states of the perfect supercell, in the DFT code (144 atoms): 47 s on one H200.", "DD-r²SCAN relaxation and search for lower states, in the DFT code, 3 runs (144 atoms): 47 to 58 s each on one H100.", "r²SCAN relaxation and search for lower states of the perfect supercell, in the DFT code (144 atoms): 97 s on 8 vCPUs (AMD EPYC).", "r²SCAN relaxation and search for lower states, in the DFT code, 3 runs (144 atoms): 172 to 300 s each on 8 vCPUs (AMD EPYC 9755)."]}